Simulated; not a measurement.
{"property": "segregation of a dopant, solute or vacancy to a planar fault", "host": "Ge", "host_structure": "diamond-cubic", "fault": "extrinsic stacking fault on (1 1 1)", "guest": "interstitial Cu, at a charge of +1", "series": ["Interstitials at the extrinsic stacking fault on (1 1 1) in diamond-cubic Ge"], "definition": "A segregation energy is that of the cell with the guest at a site, less that with it at the reference, 9.8 Å from the fault's middle. A negative one means that the fault binds the guest. The cell has a uniform background of opposite charge, and no free carriers. The record is for this charge alone, which needn't be the stable one.", "method": "r²SCAN in VASP 6.6.1, with plane waves and PAW, in a fixed periodic cell of 168 sites, in which the faults lie 23 Å apart and the guest 13.9 Å from its images. The learned potential PET-MAD, which knows no charge, relaxed 16 starts, in the empty spheres and bonds near the fault and far from it. r²SCAN relaxed every atom from 14 starts, among them the potential's lowest forms, shaken and without symmetry. It took the PAW files Ge and Cu, and our own optimiser moved the atoms. Any Bader charges are critic2's, on VASP's grid, and any moments are within the PAW spheres. The plane waves had a cutoff of 370 eV, with Gaussian smearing of 0.01 eV, and energies are taken to zero width. The k-mesh was 2×2×1, shifted off Γ. Each final structure was run with and without spin, unless it had closed shells and a gap of over 0.4 eV, and the lower state kept. HSE06 and PBEsol repeated the main sites as single points on r²SCAN's structures, at 370 and 370 eV. The structures were scaled by 1.004 for PBEsol, which brings the pure host to that functional's own volume. HSE06 began from r²SCAN's spin, at the one k-point (¼, ¼, ¼) and with a coarser grid for the orbitals, and its energies add r²SCAN's change from those to its own mesh and grid. There is no spin–orbit coupling, and no vibration or temperature. Neighbours are listed out to 3.00 Å, or to 1.22 times the nearest one's distance if that is more. The clean fault's and the perfect crystal's values are from smaller cells, with their own meshes and cutoffs. VASP's warning BRMIX is harmless where it comes from starting a charged cell with neutral atoms' densities.", "known_errors": "No segregation energy has been checked against a measurement. Wider or longer cells moved ten guests' energies by 0.003 eV (3%) on average, and at most by 0.019. A search with about three times the starts, and harder shakes, changed one of 32 cases drawn at random by over 0.01 eV: an interstitial H, by 0.08. None of those guests had a lone pair. Any checks and tests that are quoted were made in another program, our DFT code, on like cells. On 33 cases in semiconductors, the two programs' segregation energies differed on average by 0.005 eV (2%) in r²SCAN and 0.004 (2%) in HSE06, and at most by 0.04 of 1.5 eV.", "segregation_energy_on_the_lowest_site_found_in_or_beside_the_fault_eV": {"r2SCAN": -0.075, "HSE06": -0.062, "PBEsol": -0.07}, "agreement": "The methods agree on the sign. They span 0.013, or 19% of their mean size.", "sites": [{"height_ang": 0.0, "segregation_energy_eV": {"r2SCAN": -0.062}, "r2SCAN": {"neighbours_ang": "3 Ge at 2.453, 3 Ge at 2.457", "bader_charge_e": 0.1, "gap_on_a_mesh_that_misses_the_band_edges_eV": 0.85}}, {"height_ang": -0.37, "segregation_energy_eV": {"r2SCAN": 0.006}, "r2SCAN": {"neighbours_ang": "1 Ge at 2.503, 3 Ge at 2.534, 3 Ge at 2.841, 3 Ge at 2.895", "bader_charge_e": 0.3, "gap_on_a_mesh_that_misses_the_band_edges_eV": 0.74}}, {"height_ang": -1.66, "segregation_energy_eV": {"r2SCAN": -0.075, "HSE06": -0.062, "PBEsol": -0.07}, "r2SCAN": {"neighbours_ang": "3 Ge at 2.450, 3 Ge at 2.456", "bader_charge_e": 0.1, "gap_on_a_mesh_that_misses_the_band_edges_eV": 0.78}}, {"height_ang": -3.29, "segregation_energy_eV": {"r2SCAN": -0.039}, "r2SCAN": {"neighbours_ang": "2 Ge at 2.399, 4 Ge at 2.461", "bader_charge_e": 0.1, "gap_on_a_mesh_that_misses_the_band_edges_eV": 0.79}}, {"height_ang": -3.35, "segregation_energy_eV": {"r2SCAN": 0.191}, "r2SCAN": {"neighbours_ang": "2 Ge at 2.620, 1 Ge at 2.626, 1 Ge at 2.668, 2 Ge at 2.675, 2 Ge at 3.101, 1 Ge at 3.108, 2 Ge at 3.183, 1 Ge at 3.191", "bader_charge_e": 0.3, "gap_on_a_mesh_that_misses_the_band_edges_eV": 0.48}}, {"height_ang": -4.94, "segregation_energy_eV": {"r2SCAN": -0.065}, "r2SCAN": {"neighbours_ang": "6 Ge at 2.453", "bader_charge_e": 0.1, "gap_on_a_mesh_that_misses_the_band_edges_eV": 0.77}}, {"height_ang": -9.85, "role": "the reference", "stands_at_eV": 0.0, "r2SCAN": {"neighbours_ang": "2 Ge at 2.448, 1 Ge at 2.451, 2 Ge at 2.461, 1 Ge at 2.464", "bader_charge_e": 0.1, "gap_on_a_mesh_that_misses_the_band_edges_eV": 0.8}}, {"height_ang": -10.25, "segregation_energy_eV": {"r2SCAN": 0.066}, "r2SCAN": {"neighbours_ang": "3 Ge at 2.512, 1 Ge at 2.575, 3 Ge at 2.824, 3 Ge at 2.913", "bader_charge_e": 0.3, "gap_on_a_mesh_that_misses_the_band_edges_eV": 0.72}}, {"height_ang": 11.46, "segregation_energy_eV": {"r2SCAN": 0.007}, "r2SCAN": {"neighbours_ang": "3 Ge at 2.449, 3 Ge at 2.459", "bader_charge_e": 0.1, "gap_on_a_mesh_that_misses_the_band_edges_eV": 0.8}}], "clean_fault_r2SCAN": {"energy_mJ_per_m2": 71.8, "expansion_along_the_normal_ang": 0.043, "volume_for_each_site_ang3": 22.95}, "perfect_crystal_r2SCAN": {"space_group": "Fd-3m (227)", "unstrained_cell_to_which_the_indices_refer": {"a_ang": 5.68, "b_ang": 5.68, "c_ang": 5.68, "alpha": 90.0, "beta": 90.0, "gamma": 90.0}, "bulk_modulus_at_fixed_shape_and_sites_GPa": 73, "unstrained_gap_on_its_own_denser_mesh_eV": 0.37}, "structures_r2SCAN": {"about": "The atoms are those nearest the guest, in Å from it, with z along the fault's normal.", "cell_ang": [[12.049, -6.957, 0.0], [0.0, 13.913, 0.0], [0.0, 0.0, 22.998]], "at_a_height_of_-1.66_ang": ["Cu 0.000 0.000 0.000", "Ge 2.089 1.207 -0.423", "Ge -0.001 -2.414 -0.422", "Ge -2.092 1.208 -0.422", "Ge 2.089 -1.208 0.454", "Ge -0.003 2.414 0.453", "Ge -2.092 -1.206 0.453", "Ge -0.001 0.000 3.699", "Ge 2.019 1.167 -2.901", "Ge -0.001 -2.333 -2.901", "Ge -2.021 1.167 -2.901", "Ge -2.020 -1.166 2.908", "Ge 2.020 -1.166 2.908", "Ge 0.000 2.333 2.908", "Ge 2.006 -1.160 -3.705", "Ge -0.002 2.318 -3.706", "Ge -2.010 -1.159 -3.705"], "at_the_reference": ["Cu 0.000 0.000 0.000", "Ge 2.084 0.012 1.280", "Ge -0.010 -1.205 2.133", "Ge 2.084 0.008 -1.290", "Ge -2.101 0.011 1.278", "Ge -2.100 0.009 -1.287", "Ge -0.011 1.221 -2.141", "Ge -0.011 -3.451 -1.233", "Ge -0.011 3.471 1.219", "Ge -0.012 -3.494 1.229", "Ge 2.009 -2.324 -2.075", "Ge 2.010 2.345 2.060", "Ge -2.032 -2.323 -2.075", "Ge -2.031 2.344 2.060", "Ge -0.012 3.513 -1.243"]}, "run_times": ["r²SCAN relaxation of the perfect crystal, in VASP (2 atoms): 169 s on 16 vCPUs (AMD EPYC).", "r²SCAN relaxation of a fault, with single points of it and of the perfect crystal, in VASP (14 atoms): 325 s on 32 vCPUs (AMD EPYC).", "a search of a guest's sites and forms on the learned potential PET-MAD (168 atoms): 88 s on 16 vCPUs (Intel Xeon).", "r²SCAN runs of the wide cell without a guest, in VASP, 2 runs (168 atoms): 469 to 1,621 s each on 32 vCPUs (AMD EPYC).", "r²SCAN relaxation and single point of a guest at one site, in VASP, 14 runs (169 atoms): 1,654 to 6,365 s each on 32 vCPUs (AMD EPYC, Intel Xeon).", "HSE06 single points on r²SCAN's structures, in VASP, 2 runs (169 atoms): 1,866 to 2,196 s each on 32 vCPUs (AMD EPYC).", "PBEsol search for the perfect crystal's volume, in VASP (2 atoms): 15 s on 16 vCPUs (AMD EPYC).", "PBEsol single points on r²SCAN's structures, in VASP, 2 runs (169 atoms): 327 to 343 s each on 32 vCPUs (AMD EPYC)."]}